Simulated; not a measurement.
{"material": "F-43m ZnTe(110) on Pm-3m LaAlO₃(110)", "family": "junctions of semiconductors and insulators", "design": {"substrate": "LaAlO3 Pm-3m", "film": "ZnTe", "fit": 1}, "method": "One abrupt interface between two stoichiometric slabs in vacuum, at 0 K, with the film strained to the substrate. Indices are on the axes of each space group's standard setting. Each crystal was relaxed beforehand in r²SCAN+rVV10 in VASP. The learned potential PET-MAD ranked its faces and endings, and with D3 chose the arrangement, and but for magnetic metals and some other magnets set the film's thinning and inner displacements and each slab's far face, which DFT holds as they are. r²SCAN+rVV10 in our DFT code (PAW, 480 eV, dipole correction) relaxed up to 6 Å on each side of the interface, and the same atoms of each slab alone, for up to three pairs of endings. The values are those of the pair with the highest work of separation less the cost of its two cuts, which is the potential's less what the bare slabs gain in DFT. Band edges are those of the unstrained bulk crystals in HSE06, plus any spin–orbit shift from r²SCAN in VASP, lined up by the atoms' potentials in each slab's middle, and followed to the interface along any field there.", "check_against_measurements": {"summary": "The valence offsets were compared with published measurements on 103 pairs, whatever face was measured, and the conduction offsets on 40, many of them derived from measured gaps. They were 0.91 and 0.93 eV off (root mean square). Half of the valence offsets were within 0.38 eV, but 19 missed by over 1 eV, and the worst by 3.9 eV. Sorted afterwards, those with a face that is said to be made neutral by a partly filled plane, or with a warning of a field, did no better than predicting no change, and those with a gap of over 6 eV were about 1.2 eV off. The work and the dipole are unchecked. About a fifth of the library was added after this comparison: most of its magnets, ordered alloys and semimetals, every crystal of over 24 atoms, and those with Pr, Nd or a noble gas.", "properties": {"valence offset": {"bar": "missed, with a mean error in a change of 0.92 eV, against a bar of 0.35 and 1.76 for predicting no change", "least_change_taken_as_resolved": "0.95 eV"}, "conduction offset": {"bar": "missed, with a mean error in a change of 0.70 eV, against a bar of 0.35 and 1.42 for predicting no change", "least_change_taken_as_resolved": "0.95 eV"}}}, "known_limit": "Our DFT code often warns that a k-mesh, which is shifted off Γ, lacks the crystal's symmetry. For 107 bulk crystals with that warning, the HSE06 gaps were within 0.1 eV of VASP's. Its effect on the slabs is untested.", "warnings": ["Nothing tests how far the two crystals would react in time, or whether this interface could be grown. Other faces, endings or oxygen contents can give very different values."], "caution": "Some of these results are doubtful; see the notes after them.", "substrate": {"formula": "LaAlO3", "space_group": "Pm-3m", "lattice_lengths_A": [3.775, 3.775, 3.775], "face": "(110)", "cells_in_the_ending": 1, "outer_planes_before_relaxing": "O, LaAlO at 1.3 Å, O₂ at 2.7 Å (the cut goes through a plane of O₂, and leaves it partly filled, with O)", "on_the_relaxed_bare_face": "each element's outermost atom lies at a depth of 0.0 Å for O, 0.9 Å for La and 1.1 Å for Al", "hse06_gap_eV": 4.87, "r2scan_rvv10_gap_without_spin_orbit_coupling_eV": 4.0, "spin_orbit_coupling_included": true, "bare_ionisation_energy_eV": 7.39, "bare_electron_affinity_eV": 2.52}, "film": {"formula": "ZnTe", "space_group": "F-43m", "lattice_lengths_A": [6.085, 6.085, 6.085], "face": "(110)", "cells_in_the_ending": 1, "outer_planes_before_relaxing": "ZnTe, ZnTe at 2.2 Å", "on_the_relaxed_bare_face": "each element's outermost atom lies at a depth of 0.0 Å for Te and 0.7 Å for Zn", "note": "The lattice lengths are the unstrained crystal's, and the bare levels the strained film's.", "hse06_gap_eV": 2.03, "r2scan_rvv10_gap_without_spin_orbit_coupling_eV": 1.83, "spin_orbit_coupling_included": true, "bare_ionisation_energy_eV": 5.37, "bare_electron_affinity_eV": 3.34}, "fit": "3 cells of ZnTe(110) on 4 of LaAlO₃(110), with [1-1-2] along [001], in 80.6 Å² and 194 atoms; the film is strained by +1.3% and +1.3% in the plane and −0.7% along its normal", "values": {"valence_offset_eV": 2.54, "conduction_offset_eV": -0.29, "work_of_separation_J_per_m2": 0.47, "shortest_distance_across_A": 1.95, "interface_dipole_eV": 0.52, "alignment": "straddling (type I), with the lower conduction edge in ZnTe and the higher valence edge in ZnTe"}, "standard_errors": {}, "definitions": {"valence_offset_eV": "The film's valence edge less the substrate's.", "conduction_offset_eV": "The film's conduction edge less the substrate's.", "work_of_separation_J_per_m2": "The energy to part the interface into two relaxed slabs, with the film still strained.", "shortest_distance_across_A": "The shortest distance between an atom of the substrate and one of the film.", "interface_dipole_eV": "How far joining raises the film's levels against the substrate's, from where a common vacuum level puts them."}, "search": ["the learned potential PET-MAD, with D3's dispersion, relaxed 32 placings, and has a work of separation of 0.57 J/m² for this one", "LaAlO₃ ends, before relaxing and in one cell of its face, in O, LaAlO at 1.3 Å, O₂ at 2.7 Å (the cut goes through a plane of O₂, and leaves it partly filled, with O)", "ZnTe ends, before relaxing and in one cell of its face, in ZnTe, ZnTe at 2.2 Å"], "other_endings": [], "bonding": "shortest distance across 1.95 Å (Zn–O, the film's atom first); contacts within 1.17 times their covalent radii and 0.7 Å of both atoms' shortest: Zn–O 2.5 per nm² at 1.95–2.01 Å, Te–La 3.7 per nm² at 3.38–3.72 Å", "structure": {"cell_A": [[7.55, 0.0, 0.0], [0.0, 10.677, 0.0], [0.0, 0.0, 50.4]], "symbols": "O La Al O O O La Al O O O La Al O O O La Al O O O La Al O O O La Al O O O La Al O O O La Al O O O La Al O O O La Al O O O La Al O O O La Al O O O La Al O O O La Al O O O La Al O O O La Al O O O La Al O O O La Al O O O La Al O O O La Al O O O La Al O O O La Al O O O La Al O O O La Al O O O La Al O O O La Al O O O La Al O O O La Al O O Zn Te Zn Te Zn Te Zn Te Zn Te Zn Te Zn Te Zn Te Zn Te Zn Te Zn Te Zn Te Zn Te Zn Te Zn Te Zn Te Zn Te Zn Te Zn Te Zn Te Zn Te Zn Te Zn Te Zn Te Zn Te Zn Te Zn Te", "substrate_atoms": 140, "positions_from_the_learned_potential_A": [[1.89, 4.32, 6.56], [0.0, 5.28, 7.52], [1.89, 2.82, 7.63], [0.0, 2.53, 7.46], [1.89, 1.28, 8.76], [1.89, 3.9, 9.08], [7.55, 2.65, 10.27], [1.89, 5.34, 10.24], [0.0, 5.36, 10.24], [1.89, 4.06, 11.65], [1.89, 1.38, 11.53], [0.0, 0.0, 12.92], [1.89, 2.67, 12.92], [0.0, 2.67, 12.92], [1.89, 1.33, 14.25], [1.89, 4.0, 14.25], [0.0, 2.67, 15.59], [1.89, 0.0, 15.59], [0.0, 0.0, 15.59], [1.89, 4.0, 16.92], [1.89, 1.33, 16.92], [0.0, 0.0, 18.25], [1.89, 2.67, 18.25], [0.0, 2.67, 18.25], [1.91, 1.38, 19.64], [1.91, 4.06, 19.53], [0.02, 2.63, 20.91], [1.87, 0.0, 20.95], [0.0, 0.02, 20.86], [1.84, 3.88, 22.07], [1.83, 1.24, 22.42], [7.55, 10.6, 23.78], [1.87, 2.8, 23.57], [0.01, 2.57, 23.64], [1.89, 4.42, 24.55], [1.89, 9.66, 6.56], [0.0, 10.61, 7.52], [1.89, 8.16, 7.63], [0.0, 7.87, 7.46], [1.89, 6.62, 8.76], [1.89, 9.23, 9.08], [7.55, 7.99, 10.27], [1.89, 0.0, 10.24], [0.0, 0.02, 10.24], [1.89, 9.4, 11.65], [1.89, 6.72, 11.53], [0.0, 5.34, 12.92], [1.89, 8.01, 12.92], [0.0, 8.01, 12.92], [1.89, 6.67, 14.25], [1.89, 9.34, 14.25], [0.0, 8.01, 15.59], [1.89, 5.34, 15.59], [0.0, 5.34, 15.59], [1.89, 9.34, 16.92], [1.89, 6.67, 16.92], [0.0, 5.34, 18.25], [1.89, 8.01, 18.25], [0.0, 8.01, 18.25], [1.91, 6.71, 19.64], [1.91, 9.38, 19.56], [0.01, 7.99, 20.91], [1.87, 5.33, 20.93], [7.55, 5.36, 20.89], [1.84, 9.27, 22.17], [1.82, 6.58, 22.43], [7.53, 5.25, 23.67], [1.91, 8.11, 23.54], [0.01, 7.92, 23.75], [2.06, 9.5, 24.76], [5.66, 4.32, 6.56], [3.78, 5.28, 7.52], [5.66, 2.82, 7.63], [3.78, 2.53, 7.46], [5.66, 1.28, 8.76], [5.66, 3.9, 9.08], [3.77, 2.65, 10.27], [5.66, 5.34, 10.24], [3.78, 5.36, 10.24], [5.66, 4.06, 11.65], [5.66, 1.38, 11.53], [3.77, 0.0, 12.92], [5.66, 2.67, 12.92], [3.77, 2.67, 12.92], [5.66, 1.33, 14.25], [5.66, 4.0, 14.25], [3.77, 2.67, 15.59], [5.66, 0.0, 15.59], [3.77, 0.0, 15.59], [5.66, 4.0, 16.92], [5.66, 1.33, 16.92], [3.77, 0.0, 18.25], [5.66, 2.67, 18.25], [3.77, 2.67, 18.25], [5.64, 1.39, 19.65], [5.64, 4.06, 19.55], [3.75, 2.67, 20.89], [5.68, 10.66, 20.91], [3.78, 0.01, 20.98], [5.72, 3.94, 22.15], [5.73, 1.21, 22.43], [3.77, 10.66, 23.57], [5.69, 2.73, 23.47], [3.78, 2.59, 23.45], [5.62, 3.92, 24.8], [5.66, 9.66, 6.56], [3.78, 10.61, 7.52], [5.66, 8.16, 7.63], [3.78, 7.87, 7.46], [5.66, 6.62, 8.76], [5.66, 9.23, 9.08], [3.77, 7.99, 10.27], [5.66, 0.0, 10.24], [3.78, 0.02, 10.24], [5.66, 9.4, 11.65], [5.66, 6.72, 11.53], [3.77, 5.34, 12.92], [5.66, 8.01, 12.92], [3.77, 8.01, 12.92], [5.66, 6.67, 14.25], [5.66, 9.34, 14.25], [3.77, 8.01, 15.59], [5.66, 5.34, 15.59], [3.77, 5.34, 15.59], [5.66, 9.34, 16.92], [5.66, 6.67, 16.92], [3.77, 5.34, 18.25], [5.66, 8.01, 18.25], [3.77, 8.01, 18.25], [5.65, 6.73, 19.66], [5.64, 9.41, 19.5], [3.77, 8.01, 20.89], [5.68, 5.34, 20.93], [3.78, 5.36, 20.98], [5.71, 9.18, 22.03], [5.73, 6.58, 22.45], [3.77, 5.27, 23.6], [5.64, 8.14, 23.51], [3.77, 7.85, 23.52], [5.55, 9.65, 24.51], [4.5, 3.54, 43.13], [2.26, 2.45, 43.84], [1.11, 3.26, 41.62], [6.16, 2.36, 41.53], [2.35, 10.38, 39.4], [2.37, 2.37, 39.43], [1.1, 3.26, 37.29], [6.15, 2.36, 37.29], [4.88, 3.26, 35.15], [2.38, 2.36, 35.15], [1.1, 3.26, 33.02], [6.15, 2.36, 33.02], [4.91, 3.26, 30.85], [2.38, 2.38, 30.83], [1.19, 3.05, 28.54], [6.15, 2.46, 28.64], [4.84, 3.51, 26.53], [2.51, 2.05, 26.4], [7.01, 7.1, 43.13], [4.77, 6.01, 43.84], [3.63, 6.82, 41.62], [1.13, 5.92, 41.53], [4.87, 3.27, 39.4], [4.88, 5.93, 39.43], [3.62, 6.82, 37.29], [1.12, 5.92, 37.29], [7.4, 6.82, 35.15], [4.89, 5.92, 35.15], [3.62, 6.82, 33.02], [1.12, 5.92, 33.02], [7.42, 6.77, 30.86], [4.91, 5.91, 30.91], [3.58, 6.89, 28.88], [1.17, 5.78, 28.72], [7.07, 7.14, 27.29], [4.77, 6.19, 26.67], [1.98, 10.66, 43.13], [7.29, 9.57, 43.84], [6.15, 10.38, 41.62], [3.64, 9.48, 41.53], [7.39, 6.83, 39.4], [7.4, 9.49, 39.43], [6.14, 10.38, 37.29], [3.64, 9.48, 37.29], [2.36, 10.38, 35.15], [7.41, 9.48, 35.15], [6.14, 10.38, 33.02], [3.64, 9.48, 33.02], [2.32, 10.41, 30.92], [7.41, 9.45, 30.95], [6.03, 10.52, 28.97], [3.62, 9.49, 28.83], [2.31, 10.07, 26.65], [7.36, 9.63, 26.99]], "relaxed_positions_A": [[1.89, 4.32, 6.56], [0.0, 5.28, 7.52], [1.89, 2.82, 7.63], [0.0, 2.53, 7.46], [1.89, 1.28, 8.76], [1.89, 3.9, 9.08], [7.55, 2.65, 10.27], [1.89, 5.34, 10.24], [0.0, 5.36, 10.24], [1.89, 4.06, 11.65], [1.89, 1.38, 11.53], [0.0, 0.0, 12.92], [1.89, 2.67, 12.92], [0.0, 2.67, 12.92], [1.89, 1.33, 14.25], [1.89, 4.0, 14.25], [0.0, 2.67, 15.59], [1.89, 0.0, 15.59], [0.0, 0.0, 15.59], [1.89, 4.0, 16.92], [1.89, 1.33, 16.92], [0.0, 0.0, 18.25], [1.89, 2.67, 18.25], [0.0, 2.67, 18.25], [1.91, 1.38, 19.65], [1.91, 4.06, 19.52], [0.02, 2.63, 20.94], [1.87, 0.0, 20.96], [0.0, 0.02, 20.87], [1.84, 3.88, 22.08], [1.83, 1.25, 22.42], [7.56, 10.62, 23.79], [1.88, 2.81, 23.58], [0.01, 2.57, 23.65], [1.89, 4.43, 24.56], [1.89, 9.66, 6.56], [0.0, 10.61, 7.52], [1.89, 8.16, 7.63], [0.0, 7.87, 7.46], [1.89, 6.62, 8.76], [1.89, 9.23, 9.08], [7.55, 7.99, 10.27], [1.89, 0.0, 10.24], [0.0, 0.02, 10.24], [1.89, 9.4, 11.65], [1.89, 6.72, 11.53], [0.0, 5.34, 12.92], [1.89, 8.01, 12.92], [0.0, 8.01, 12.92], [1.89, 6.67, 14.25], [1.89, 9.34, 14.25], [0.0, 8.01, 15.59], [1.89, 5.34, 15.59], [0.0, 5.34, 15.59], [1.89, 9.34, 16.92], [1.89, 6.67, 16.92], [0.0, 5.34, 18.25], [1.89, 8.01, 18.25], [0.0, 8.01, 18.25], [1.91, 6.71, 19.65], [1.91, 9.38, 19.56], [0.01, 7.98, 20.93], [1.87, 5.33, 20.94], [7.55, 5.37, 20.88], [1.82, 9.28, 22.19], [1.82, 6.58, 22.44], [7.53, 5.26, 23.71], [1.9, 8.12, 23.56], [0.01, 7.92, 23.77], [2.06, 9.49, 24.79], [5.66, 4.32, 6.56], [3.78, 5.28, 7.52], [5.66, 2.82, 7.63], [3.78, 2.53, 7.46], [5.66, 1.28, 8.76], [5.66, 3.9, 9.08], [3.77, 2.65, 10.27], [5.66, 5.34, 10.24], [3.78, 5.36, 10.24], [5.66, 4.06, 11.65], [5.66, 1.38, 11.53], [3.77, 0.0, 12.92], [5.66, 2.67, 12.92], [3.77, 2.67, 12.92], [5.66, 1.33, 14.25], [5.66, 4.0, 14.25], [3.77, 2.67, 15.59], [5.66, 0.0, 15.59], [3.77, 0.0, 15.59], [5.66, 4.0, 16.92], [5.66, 1.33, 16.92], [3.77, 0.0, 18.25], [5.66, 2.67, 18.25], [3.77, 2.67, 18.25], [5.64, 1.39, 19.66], [5.64, 4.07, 19.54], [3.76, 2.66, 20.9], [5.68, 10.66, 20.92], [3.77, 0.01, 20.99], [5.72, 3.94, 22.15], [5.73, 1.21, 22.44], [3.76, 10.67, 23.6], [5.68, 2.74, 23.48], [3.78, 2.6, 23.46], [5.62, 3.93, 24.81], [5.66, 9.66, 6.56], [3.78, 10.61, 7.52], [5.66, 8.16, 7.63], [3.78, 7.87, 7.46], [5.66, 6.62, 8.76], [5.66, 9.23, 9.08], [3.77, 7.99, 10.27], [5.66, 0.0, 10.24], [3.78, 0.02, 10.24], [5.66, 9.4, 11.65], [5.66, 6.72, 11.53], [3.77, 5.34, 12.92], [5.66, 8.01, 12.92], [3.77, 8.01, 12.92], [5.66, 6.67, 14.25], [5.66, 9.34, 14.25], [3.77, 8.01, 15.59], [5.66, 5.34, 15.59], [3.77, 5.34, 15.59], [5.66, 9.34, 16.92], [5.66, 6.67, 16.92], [3.77, 5.34, 18.25], [5.66, 8.01, 18.25], [3.77, 8.01, 18.25], [5.64, 6.74, 19.67], [5.64, 9.42, 19.5], [3.78, 8.0, 20.9], [5.68, 5.34, 20.94], [3.78, 5.37, 20.99], [5.72, 9.18, 22.03], [5.74, 6.58, 22.45], [3.77, 5.29, 23.61], [5.65, 8.15, 23.52], [3.77, 7.86, 23.51], [5.56, 9.67, 24.5], [4.48, 3.56, 43.17], [2.24, 2.48, 43.89], [1.1, 3.28, 41.66], [6.14, 2.38, 41.57], [2.34, 10.41, 39.44], [2.35, 2.39, 39.48], [1.09, 3.28, 37.33], [6.14, 2.38, 37.33], [4.86, 3.28, 35.2], [2.36, 2.38, 35.2], [1.09, 3.28, 33.06], [6.14, 2.38, 33.06], [4.89, 3.28, 30.89], [2.36, 2.4, 30.87], [1.18, 3.04, 28.57], [6.13, 2.48, 28.68], [4.86, 3.55, 26.56], [2.53, 2.05, 26.45], [7.0, 7.12, 43.17], [4.76, 6.04, 43.89], [3.62, 6.84, 41.66], [1.11, 5.94, 41.57], [4.86, 3.29, 39.44], [4.87, 5.95, 39.48], [3.61, 6.84, 37.33], [1.1, 5.94, 37.33], [7.38, 6.84, 35.2], [4.88, 5.94, 35.2], [3.61, 6.84, 33.06], [1.1, 5.94, 33.06], [7.41, 6.79, 30.9], [4.9, 5.92, 30.96], [3.57, 6.92, 28.94], [1.17, 5.8, 28.76], [7.06, 7.17, 27.35], [4.76, 6.23, 26.7], [1.97, 10.68, 43.17], [7.28, 9.6, 43.89], [6.13, 10.4, 41.66], [3.63, 9.5, 41.57], [7.37, 6.85, 39.44], [7.39, 9.51, 39.48], [6.12, 10.4, 37.33], [3.62, 9.5, 37.33], [2.35, 10.4, 35.2], [7.4, 9.5, 35.2], [6.12, 10.4, 33.06], [3.62, 9.5, 33.06], [2.31, 10.43, 30.96], [7.4, 9.47, 31.01], [6.04, 10.54, 29.03], [3.62, 9.51, 28.88], [2.28, 10.06, 26.7], [7.33, 9.66, 27.02]], "largest_force_eV_per_A": 0.047}, "notes_on_the_results": {"warnings": ["LaAlO₃'s bare levels, and so the dipole, are those of its partly filled plane, and may be far from a real surface's. So may the line-up, where the crystals hardly bond."]}, "run_times": ["structure search with the learned potential PET-MAD and D3 (194 atoms): 517 s on 16 vCPUs (AMD EPYC).", "r²SCAN+rVV10 potentials and edges of a bulk crystal in our DFT code, 2 runs (2 to 5 atoms): 4 s each on 16 vCPUs (AMD EPYC).", "HSE06 band edges of a bulk crystal in our DFT code, 2 runs (2 to 5 atoms): 5 to 26 s each on 16 vCPUs (AMD EPYC, Intel Xeon).", "r²SCAN+rVV10 relaxation of a slab in our DFT code, 3 runs (54 to 194 atoms): 25 to 557 s each on 16 vCPUs (AMD EPYC).", "r²SCAN+rVV10 single point of a slab in our DFT code, 3 runs (54 to 194 atoms): 35 to 216 s each on 16 vCPUs (AMD EPYC)."]}